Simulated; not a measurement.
{"formula": "Sr3GdSb3", "space_group": "Cc", "property": "effective masses", "method": {"name": "r²SCAN+rVV10 without spin–orbit coupling or phonons, as the bare bands' conductivity masses, averaged over each edge's carriers at 300 K", "program": "The DFT code and BoltzTraP2 26.3.1", "known_error": "We have no test on magnets, whose masses depend strongly on the functional."}, "notes": ["A carrier's mass is the harmonic mean over directions.", "The distance to the next band is the least at one k-point, among the states within 0.1 eV of the edge.", "Spin–orbit coupling on its heavy atoms can change the masses markedly.", "The moments are held in their order, which a real crystal may have lost at 300 K. Another order, even of nearly the same energy, can halve or double a heavy mass.", "Coordinates of k are in the reciprocal axes of the conventional cell.", "The remaining notes are on the crystal's structure and ground state.", "Without spin–orbit coupling, a narrow gap in r²SCAN+rVV10 of a compound of Sb, Te, Hg or Tl can be too wide as well as too narrow.", "With spin–orbit coupling a gap in r²SCAN+rVV10 is usually too narrow, so it needn't be nearer the real one than the gap without.", "r²SCAN+rVV10 can choose the wrong magnetic order, or give one to a crystal that really has none."], "values": {"electron_mass_mₑ": 1.3, "electron_masses_by_direction_mₑ": {"along b": 1.0, "at 17° from the normal to the bc plane": 1.2, "at 17° from c": 2.5}, "electron_density_of_states_mass_mₑ": 2.1, "effective_density_of_conduction_states_at_300_K_per_cm3": 7.9e+19, "conduction_bottom_at": "near k = (0.71, 0.5, −0.33)", "distance_to_the_next_conduction_band_of_its_spin_eV": 0.07, "hole_mass_mₑ": 0.36, "hole_masses_by_direction_mₑ": {"at 11° from a": 0.32, "along b": 0.37, "at 11° from the normal to the ab plane": 0.39}, "hole_density_of_states_mass_mₑ": 0.47, "effective_density_of_valence_states_at_300_K_per_cm3": 8.1e+18, "valence_top_at": "Γ", "distance_to_the_next_valence_band_of_its_spin_eV": 0.01}, "structure": {"cell": {"a": 9.779, "b": 13.711, "c": 8.469, "beta": 124.89}, "sites": [["Sr", "4a", 0, 0.0005, 0], ["Sr", "4a", 0.1027, 0.2484, 0.2142], ["Sr", "4a", 0.3127, 0.181, 0.8472], ["Gd", "4a", 0.0655, 0.429, 0.8516], ["Sb", "4a", 0.2353, 0.3851, 0.6016], ["Sb", "4a", 0.3259, 0.0585, 0.4872], ["Sb", "4a", 0.4267, 0.3091, 0.2232]], "relaxed_in": "r²SCAN+rVV10", "starting_structure": "a guess, made by putting other elements into another crystal's structure, and relaxing or resizing it with learned potentials"}, "ground_state": {"method": "r²SCAN+rVV10", "program": "dft", "energy_above_hull_meV_per_atom": 0, "magnetic_order": "antiferromagnetic"}, "notes_on_the_results": {"notes": ["The conduction band comes within 0.02 eV of its bottom at a point near k = (0.29, 0.5, 0.31) too."]}, "run_times": {"this_property": ["r²SCAN+rVV10 single point with band energies, 7 runs (14 atoms, 90 k-points, spin-polarised): from 81 s (bands at 1 k-point) to 7.0 min (bands at 320 k-points) on 16 vCPUs, summing to 22 min.", "BoltzTraP2, band interpolation and Boltzmann transport (14 atoms, 26 bands, 670 irreducible k-points): 41 s on 4 vCPUs (AMD EPYC).", "Together these used 6.0 vCPU-hours."]}}